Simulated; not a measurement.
{"series": "Ideal strengths of hcp Re", "what_changes": "the load", "about": "These values are gathered from the members' own records, and the series may have further members that aren't given here. A pair of members is compared in the methods that have both. The methods disagree on it if two put it in opposite orders, each by more than any stated margin, and it's otherwise too close to tell if one is within that margin. Signs are counted likewise. A percentage is null where the mean size is within the margin. Agreement between methods doesn't show that they're right.", "quantities": [{"quantity": "the peak stress, in GPa", "methods_and_checks": [{"for": ["tension along [0 0 0 1]", "tension along [1 0 -1 0]", "tension along [2 -1 -1 0]"], "about": "The ideal strength is the first peak of the true stress against the engineering strain, along a path that keeps the cell's periodicity and the symmetry that the load leaves. It is an upper bound for a crystal with no defects, and real ones usually fail far below it. Each functional followed its own path in VASP 6.6.1 (a patched build). On the cases calculated so far, the main method missed its check against published measurements, most of them taken from abstracts or at second hand: the limit in tension should be at least the strength of the best whiskers, nanowires and sheets, and was 2.4 times that at the median of 31 axes. But it was over 10% below in 5, mostly fcc metals along [1 1 0], whose measurements are themselves doubtful. Over all, the order was right in 84% of the pairs whose measurements differ by over 30%."}, {"for": ["shear on (0 0 0 1) along [1 -1 0 0]", "shear on (0 0 0 1) along [2 -1 -1 0]", "shear on (1 0 -1 0) along [-1 2 -1 0]"], "about": "The ideal strength is the first peak of the true stress against the engineering strain, along a path that keeps the cell's periodicity and the symmetry that the load leaves. It is an upper bound for a crystal with no defects, and real ones usually fail far below it. Each functional followed its own path in VASP 6.6.1 (a patched build). On the cases calculated so far, the main method missed its check against published measurements, most of them taken from abstracts or at second hand: a crystal's lowest limit in shear differed from the stress at an indenter's first pop-in by 38% (1.9 GPa) at the median of 22 crystals, and was the higher in 12, and the order was right in 83% of the pairs whose measurements differ by over 30%."}], "members": [{"member": "tension along [0 0 0 1]", "note": "In r²SCAN this structure is unstable, or nearly so, even with no load: its lowest phonon is 0.86i THz at q = (0.667, -0.333, 0.5), and its stiffness's least eigenvalue 165 GPa. So the values are those of a crystal that may distort only as far as its cell and symmetry allow. The real crystal is stable. ", "r2SCAN": 57.8, "PBEsol": 58.9, "RPBE": 52.8}, {"member": "tension along [1 0 -1 0]", "note": "In r²SCAN this structure is unstable, or nearly so, even with no load: its lowest phonon is 0.86i THz at q = (0.667, -0.333, 0.5), and its stiffness's least eigenvalue 165 GPa. So the values are those of a crystal that may distort only as far as its cell and symmetry allow. The real crystal is stable. ", "r2SCAN": 47.9, "PBEsol": 48.5, "RPBE": 43.5}, {"member": "tension along [2 -1 -1 0]", "note": "In r²SCAN this structure is unstable, or nearly so, even with no load: its lowest phonon is 0.86i THz at q = (0.667, -0.333, 0.5), and its stiffness's least eigenvalue 165 GPa. So the values are those of a crystal that may distort only as far as its cell and symmetry allow. In r²SCAN the structure changes abruptly, or the stress dips, just past 7.5% strain and 17.6 GPa, so its highest stress may be another form's. In PBEsol the structure changes abruptly, or the stress dips, just past 9.4% strain and 21.9 GPa, so its highest stress may be another form's. In RPBE the structure changes abruptly, or the stress dips, just past 9.4% strain and 19.4 GPa, so its highest stress may be another form's. The real crystal is stable. ", "r2SCAN": 21.0, "PBEsol": 23.1, "RPBE": 20.8}, {"member": "shear on (0 0 0 1) along [1 -1 0 0]", "note": "In r²SCAN this structure is unstable, or nearly so, even with no load: its lowest phonon is 0.86i THz at q = (0.667, -0.333, 0.5), and its stiffness's least eigenvalue 165 GPa. So the values are those of a crystal that may distort only as far as its cell and symmetry allow. The real crystal is stable. ", "r2SCAN": 10.5, "PBEsol": 11.7, "RPBE": 10.1}, {"member": "shear on (0 0 0 1) along [2 -1 -1 0]", "note": "In r²SCAN this structure is unstable, or nearly so, even with no load: its lowest phonon is 0.86i THz at q = (0.667, -0.333, 0.5), and its stiffness's least eigenvalue 165 GPa. So the values are those of a crystal that may distort only as far as its cell and symmetry allow. The real crystal is stable. ", "r2SCAN": 17.0, "PBEsol": 18.2, "RPBE": 16.2}, {"member": "shear on (1 0 -1 0) along [-1 2 -1 0]", "note": "In r²SCAN this structure is unstable, or nearly so, even with no load: its lowest phonon is 0.86i THz at q = (0.667, -0.333, 0.5), and its stiffness's least eigenvalue 165 GPa. So the values are those of a crystal that may distort only as far as its cell and symmetry allow. The real crystal is stable. ", "r2SCAN": 14.0, "PBEsol": 16.4, "RPBE": 14.6}], "agreement": {"margin": 0.2, "all methods": {"on_each_member's_sign": {"agree": 6, "disagree": 0}, "on_each_pair's_order": {"agree": 15, "disagree": 0}}, "PBEsol against r2SCAN": {"on_each_member's_sign": {"agree": 6, "disagree": 0}, "on_each_pair's_order": {"agree": 15, "disagree": 0}, "mean_difference": 1.43, "mean_absolute_difference_as_percent_of_the_mean_size": 5.1, "mean_absolute_difference_in_changes_between_members_as_percent_of_their_mean_size": 3.5}, "RPBE against r2SCAN": {"on_each_member's_sign": {"agree": 6, "disagree": 0}, "on_each_pair's_order": {"agree": 15, "disagree": 0}, "mean_difference": -1.7, "mean_absolute_difference_as_percent_of_the_mean_size": 6.8, "mean_absolute_difference_in_changes_between_members_as_percent_of_their_mean_size": 12.0}}}, {"quantity": "the strain at the peak, in per cent", "methods_and_checks": [{"for": ["tension along [0 0 0 1]", "tension along [1 0 -1 0]", "tension along [2 -1 -1 0]"], "about": "The ideal strength is the first peak of the true stress against the engineering strain, along a path that keeps the cell's periodicity and the symmetry that the load leaves. It is an upper bound for a crystal with no defects, and real ones usually fail far below it. Each functional followed its own path in VASP 6.6.1 (a patched build). On the cases calculated so far, the main method missed its check against published measurements, most of them taken from abstracts or at second hand: the limit in tension should be at least the strength of the best whiskers, nanowires and sheets, and was 2.4 times that at the median of 31 axes. But it was over 10% below in 5, mostly fcc metals along [1 1 0], whose measurements are themselves doubtful. Over all, the order was right in 84% of the pairs whose measurements differ by over 30%."}, {"for": ["shear on (0 0 0 1) along [1 -1 0 0]", "shear on (0 0 0 1) along [2 -1 -1 0]", "shear on (1 0 -1 0) along [-1 2 -1 0]"], "about": "The ideal strength is the first peak of the true stress against the engineering strain, along a path that keeps the cell's periodicity and the symmetry that the load leaves. It is an upper bound for a crystal with no defects, and real ones usually fail far below it. Each functional followed its own path in VASP 6.6.1 (a patched build). On the cases calculated so far, the main method missed its check against published measurements, most of them taken from abstracts or at second hand: a crystal's lowest limit in shear differed from the stress at an indenter's first pop-in by 38% (1.9 GPa) at the median of 22 crystals, and was the higher in 12, and the order was right in 83% of the pairs whose measurements differ by over 30%."}], "members": [{"member": "tension along [0 0 0 1]", "note": "In r²SCAN this structure is unstable, or nearly so, even with no load: its lowest phonon is 0.86i THz at q = (0.667, -0.333, 0.5), and its stiffness's least eigenvalue 165 GPa. So the values are those of a crystal that may distort only as far as its cell and symmetry allow. The real crystal is stable. ", "r2SCAN": 20.0, "PBEsol": 20.0, "RPBE": 20.0}, {"member": "tension along [1 0 -1 0]", "note": "In r²SCAN this structure is unstable, or nearly so, even with no load: its lowest phonon is 0.86i THz at q = (0.667, -0.333, 0.5), and its stiffness's least eigenvalue 165 GPa. So the values are those of a crystal that may distort only as far as its cell and symmetry allow. The real crystal is stable. ", "r2SCAN": 25.0, "PBEsol": 22.5, "RPBE": 22.5}, {"member": "tension along [2 -1 -1 0]", "note": "In r²SCAN this structure is unstable, or nearly so, even with no load: its lowest phonon is 0.86i THz at q = (0.667, -0.333, 0.5), and its stiffness's least eigenvalue 165 GPa. So the values are those of a crystal that may distort only as far as its cell and symmetry allow. In r²SCAN the structure changes abruptly, or the stress dips, just past 7.5% strain and 17.6 GPa, so its highest stress may be another form's. In PBEsol the structure changes abruptly, or the stress dips, just past 9.4% strain and 21.9 GPa, so its highest stress may be another form's. In RPBE the structure changes abruptly, or the stress dips, just past 9.4% strain and 19.4 GPa, so its highest stress may be another form's. The real crystal is stable. ", "r2SCAN": 14.2, "PBEsol": 14.0, "RPBE": 14.2}, {"member": "shear on (0 0 0 1) along [1 -1 0 0]", "note": "In r²SCAN this structure is unstable, or nearly so, even with no load: its lowest phonon is 0.86i THz at q = (0.667, -0.333, 0.5), and its stiffness's least eigenvalue 165 GPa. So the values are those of a crystal that may distort only as far as its cell and symmetry allow. The real crystal is stable. ", "r2SCAN": 8.4, "PBEsol": 8.3, "RPBE": 8.3}, {"member": "shear on (0 0 0 1) along [2 -1 -1 0]", "note": "In r²SCAN this structure is unstable, or nearly so, even with no load: its lowest phonon is 0.86i THz at q = (0.667, -0.333, 0.5), and its stiffness's least eigenvalue 165 GPa. So the values are those of a crystal that may distort only as far as its cell and symmetry allow. The real crystal is stable. ", "r2SCAN": 13.0, "PBEsol": 14.0, "RPBE": 14.0}, {"member": "shear on (1 0 -1 0) along [-1 2 -1 0]", "note": "In r²SCAN this structure is unstable, or nearly so, even with no load: its lowest phonon is 0.86i THz at q = (0.667, -0.333, 0.5), and its stiffness's least eigenvalue 165 GPa. So the values are those of a crystal that may distort only as far as its cell and symmetry allow. The real crystal is stable. ", "r2SCAN": 14.0, "PBEsol": 16.6, "RPBE": 17.5}], "agreement": {"margin": 2.0, "all methods": {"on_each_member's_sign": {"agree": 6, "disagree": 0}, "on_each_pair's_order": {"agree": 12, "disagree": 0, "too_close_to_tell": 3}}, "PBEsol against r2SCAN": {"on_each_member's_sign": {"agree": 6, "disagree": 0}, "on_each_pair's_order": {"agree": 12, "disagree": 0, "too_close_to_tell": 3}, "mean_difference": 0.133, "mean_absolute_difference_as_percent_of_the_mean_size": 6.8, "mean_absolute_difference_in_changes_between_members_as_percent_of_their_mean_size": 28.0}, "RPBE against r2SCAN": {"on_each_member's_sign": {"agree": 6, "disagree": 0}, "on_each_pair's_order": {"agree": 12, "disagree": 0, "too_close_to_tell": 3}, "mean_difference": 0.317, "mean_absolute_difference_as_percent_of_the_mean_size": 7.5, "mean_absolute_difference_in_changes_between_members_as_percent_of_their_mean_size": 32.0}}}]}